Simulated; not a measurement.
{"formula": "La2W3Si4", "space_group": "P2_1/c", "property": "orbital make-up of the electronic states", "method": {"name": "r²SCAN, with Löwdin's projections of the states", "program": "our DFT code", "known_error": "In our tests on 61 crystals, our DFT code and VASP agreed within 0.05 eV on a centre and 1 point on a share nine times in ten, but another choice of orbitals often changes a share by 10 to 60% of itself, and typically moves a centre by 0.1 eV, or by 0.3 for an early metal's d and 0.7 for a metal's p."}, "notes": ["Our DFT code projects the states on free atoms' orbitals, made orthogonal by Löwdin's method, and our own script averages over energy, so counts and shares are approximate.", "A shell's centre is the mean energy of the middle 80% of its filled states, over all its element's atoms, and its marks are the means around their 10% and 90% points. Its count includes its share of the bonds, so a formally empty shell has one too.", "Energies are from the Fermi level, and states are counted down to −12 eV, or −17 for La 5d, W 5d and Si 3p. A shell may have gaps between its marks, so its centre is a mean and needn't be a level. Weight in a distant band can pull a mark far out, and the centre too.", "Densities of states are of both spins, and are converged to about 5%, except beside narrow peaks and in dips. Those at the Fermi level are averaged over about 0.1 eV, so beside a steep edge they take in its tail.", "The rest of the states lies in shells that aren't named, such as most elements' outer s, or in no orbital, as between the atoms. Most metals' empty p shells aren't projected on, so their neighbours' counts and shares take in part of that weight.", "The d shell of La is wide enough to take in part of the neighbours' states, so its weight in the filled states and at the Fermi level can be too high.", "The f shell of La is empty in the free atom, so its count is mixed in from other states, and its weight in the filled states and at the Fermi level depends much on the projection.", "These states are calculated without spin–orbit coupling, which would split W 5d."], "structure": {"cell": {"a": 6.997, "b": 7.051, "c": 6.986, "beta": 109.2}, "sites": [["La", "4e", 0.3169, 0.1649, 0.4416], ["W", "2a", 0, 0, 0], ["W", "4e", 0.2365, 0.6574, 0.2486], ["Si", "4e", 0.0074, 0.6341, 0.8734], ["Si", "4e", 0.3965, 0.5539, 0.6214]], "relaxed_in": "r²SCAN", "starting_structure": "a guess, made by putting other elements into a known structure and scaling its cell"}, "values": {"filled_shells": {"La 5d": {"electrons_per_atom": 2.6, "centre_eV": -3.15, "lower_mark_eV": -8.3, "upper_mark_eV": -0.9}, "La 4f": {"electrons_per_atom": 0.2, "centre_eV": -2.01, "lower_mark_eV": -5.5, "upper_mark_eV": -0.3}, "W 5d": {"electrons_per_atom": 5.1, "centre_eV": -2.56, "lower_mark_eV": -5.9, "upper_mark_eV": -0.6}, "Si 3p": {"electrons_per_atom": 2.8, "centre_eV": -3.53, "lower_mark_eV": -7.6, "upper_mark_eV": -1.5}}, "states_at_the_fermi_level_per_eV_per_atom": 0.37, "mean_states_per_eV_per_atom_in_ranges_from_the_fermi_level": {"−1.5 to 0 eV": 0.49, "−0.3 to 0 eV": 0.45, "0 to 0.3 eV": 0.36, "0 to 1.5 eV": 0.59}, "shares_at_the_fermi_level_percent": {"W 5d": 65, "La 5d": 13, "Si 3p": 10, "La 4f": 4, "the rest": 7}, "states_at_the_fermi_level_per_eV_per_atom_of_its_element": {"La 5d": 0.21, "La 4f": 0.072, "W 5d": 0.72, "Si 3p": 0.084}}, "ground_state": {"method": "r²SCAN", "program": "our DFT code", "energy_above_hull_meV_per_atom": 143, "magnetic_order": "none"}, "notes_on_the_results": {"notes": ["Within 1.5 eV of the Fermi level the density of states, per eV and atom and averaged over about 0.1 eV, is highest (0.83) at the lower end of that range. Within 1.5 eV of the Fermi level it is lowest (0.27) at −0.55 eV."]}, "run_times": {"this_property": ["Our DFT code, r²SCAN single point with density of states (18 atoms, 180 k-points, 10×10×10 k-mesh for the density of states): 56 s on 16 vCPUs (AMD EPYC)."]}}